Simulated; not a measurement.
{"property": "nucleation of a metal on a surface: a small cluster, flat against heaped", "metal": "Sn", "atoms": 4, "substrate": "bare WC(0001), ending in W", "series": ["Sn clusters on bare WC(0001), ending in W, by the number of atoms", "Clusters of 4 atoms on bare WC(0001), ending in W, by the metal", "Clusters of 4 Sn atoms, by the substrate"], "slab": "The slab was cut from the bulk crystal, with 7 atomic layers, and W outermost on both sides. The lowest 3 are held at the bulk's places. Its cell has 84 atoms.", "method": "Plane-wave PAW DFT, with a dipole correction, a 3×3 k-mesh and 0.15 eV of Gaussian smearing, from which the energies are extrapolated to none. r²SCAN+rVV10 (cutoff 450 eV) chose the structures. RPBE (420 eV) and PBEsol (420 eV) relaxed those again wherever they give a value, with no wider search. All are on r²SCAN+rVV10's lattice. In the DFT code each final energy had a search for lower electronic states with collinear spins, which doesn't try every magnetic order. There is no spin–orbit, zero-point or thermal term, and no vibrations were calculated. The free atom is in each method's lowest state, which needn't be the real atom's.", "search": "The learned potentials PET-MAD-S v1.6.0 and PET-OMat-S v1.0.0 (with D3) and a third one relaxed 470 random, grown and altered starts, and any that split or came within 4.3 Å of its periodic image was dropped. r²SCAN+rVV10 at 450 eV on a 2×2 k-mesh shifted off Γ began to relax 18 of their low structures, and went on with 7, of which 3 had the full settings. A potential also chose some of the relaxations' steps, but every structure here ends on DFT's own forces (at most 0.06 eV/Å, or 0.08 in the other relaxed methods).", "definitions": "A cluster is heaped if an atom sits on top of others, or stands over 1.2 Å above one and clearly further from the slab, so an upright one counts. Any other is called flat, and can be tilted, puckered or even three-dimensional. Either may be a saddle. One under which a bond of the slab has parted counts apart, as reacted. Reactions, alloying and defects weren't searched for. But for their difference, the energies are of the lower of flat and heaped, and a positive binding is a gain.", "known_errors": "This method missed our own marks against measurements. In r²SCAN+rVV10, dimers' binding on metals had a median error of 47% (0.09 eV; always guessing the measured median gives 34%), too strong in 6 of 14, with the right sign in 10 of 11 changes over 0.1 eV. Lone atoms' binding, nearly all on metals, had a median error of 26% (0.53 eV; always guessing the measured median gives 15%), too strong in 21 of 26, with the right sign in 48 of 62 changes over 0.1 eV. Whether the flat cluster of six is the lower gave the observed wetting in 50 of 59 pairs, and wrongly said 'wets' in 9 and 'does not wet' in 0, while guessing that metals alone are wetted gets 50. No nitride, silica or passivated face was among these. A search of twice the effort from another seed, on 25 random pairs of this sort, ended over 0.1 eV lower for 8 of 129 structures and as much higher for 1 (by at most 1.2 eV, or 11% of that one's binding against free atoms). It found 6 forms that the first hadn't, and missed 3. With a denser mesh (and a metal one layer thicker) or a wider sheet, the binding per atom of 12 clusters of four against free atoms moved by at most 0.09 eV (2%). Heaped less flat moved by at most 0.11 eV (10% of its mean size), but for one case whose new search missed the lowest heap, by 2.0 eV.", "doubts": ["Some of these results are doubtful; see the notes after them."], "energies_eV": {"heaped less flat, for the whole cluster (positive if flat is lower)": {"r²SCAN+rVV10": 1.63, "RPBE": 1.28, "PBEsol": 1.58}, "binding per atom, against lone adatoms": {"r²SCAN+rVV10": 0.46, "RPBE": 0.39, "PBEsol": 0.47}, "binding of the last atom, against a lone adatom": {"r²SCAN+rVV10": 0.5, "RPBE": 0.38, "PBEsol": 0.44}, "binding per atom, against free atoms": {"r²SCAN+rVV10": 4.66, "RPBE": 3.81, "PBEsol": 4.76}, "binding against two clusters, of 2 and 2 atoms": {"r²SCAN+rVV10": 0.57, "RPBE": 0.42, "PBEsol": 0.69}}, "agreement_on_the_sign": {"heaped less flat, for the whole cluster (positive if flat is lower)": "all 3 methods agree", "binding per atom, against lone adatoms": "all 3 methods agree"}, "structures_in_r²SCAN+rVV10": {"surface_cell_ang": [[10.07, 0.0], [-5.04, 8.72]], "flat": {"shape": "planar", "raised_atoms": 0, "distances_between_neighbours_ang": [3.08, 3.09, 3.1, 3.14], "each_atom's_nearest_in_the_slab_ang": ["W 2.84, W 2.93, W 3.04", "W 2.83, W 2.90, W 3.08", "W 2.87, W 2.88, W 2.89", "W 2.77, W 2.83"], "heights_over_the_clean_slab's_highest_atom_but_H_ang": [2.4, 2.4, 2.33, 2.39], "largest_move_of_a_slab_atom_but_H_ang": 0.05, "bader_charge_e": -0.23, "atoms'_Hirshfeld_moments_muB": [0.0, 0.0, 0.0, 0.0], "moment_of_the_cell_muB": 0.0, "work_function_eV": 4.68, "binding_within_the_cluster_lifted_off_and_frozen_eV": 6.74, "binding_of_that_frozen_cluster_to_the_slab_eV": 11.89, "distance_to_its_periodic_image_ang": 4.5, "atoms_from_its_middle_ang": ["Sn 2.06 1.37 0.02", "Sn 2.13 -1.73 0.02", "Sn -0.60 -0.17 -0.05", "Sn -3.60 0.53 0.01"], "nearest_slab_atoms_ang": ["W -4.86 1.28 -2.35", "W -2.30 -0.24 -2.38", "W 2.74 -3.15 -2.36", "W 2.74 2.76 -2.36", "W 0.20 1.31 -2.38", "W 0.19 -1.69 -2.36", "W 2.74 -0.19 -2.36"]}, "heaped": {"shape": "three-dimensional", "raised_atoms": 1, "distances_between_neighbours_ang": [2.89, 2.89, 2.89, 3.23, 3.23, 3.23], "each_atom's_nearest_in_the_slab_ang": ["W 2.65, W 3.03", "W 2.65, W 3.03", "W 2.65, W 3.03", "W 4.59"], "heights_over_the_clean_slab's_highest_atom_but_H_ang": [2.42, 2.42, 2.42, 4.63], "largest_move_of_a_slab_atom_but_H_ang": 0.07, "bader_charge_e": -0.24, "atoms'_Hirshfeld_moments_muB": [0.0, 0.0, 0.0, 0.0], "moment_of_the_cell_muB": 0.0, "work_function_eV": 4.19, "binding_within_the_cluster_lifted_off_and_frozen_eV": 7.94, "binding_of_that_frozen_cluster_to_the_slab_eV": 9.06, "distance_to_its_periodic_image_ang": 6.8, "atoms_from_its_middle_ang": ["Sn -1.61 -0.95 -0.55", "Sn 1.63 -0.92 -0.55", "Sn -0.02 1.87 -0.55", "Sn 0.00 0.00 1.66"], "nearest_slab_atoms_ang": ["W 2.57 -1.50 -2.96", "W -2.58 -1.47 -2.96", "W 0.02 2.98 -2.96", "W 0.00 0.00 -2.94"]}}, "lone_adatom": {"binding_against_the_free_atom_eV": {"r²SCAN+rVV10": 4.2, "RPBE": 3.42, "PBEsol": 4.29}, "in_r²SCAN+rVV10": {"each_atom's_nearest_in_the_slab_ang": ["W 2.79, W 2.79, W 3.14"], "heights_over_the_clean_slab's_highest_atom_but_H_ang": [2.32], "largest_move_of_a_slab_atom_but_H_ang": 0.07, "bader_charge_e": -0.01, "atoms'_Hirshfeld_moments_muB": [0.3], "moment_of_the_cell_muB": 0.8, "work_function_eV": 5.05}}, "free_atom's_unpaired_electrons": {"r²SCAN+rVV10": 2.0, "RPBE": 2.0, "PBEsol": 2.0}, "clean_slab_in_r²SCAN+rVV10": {"work_function_eV": 5.18}, "other_runs": "Those of the lone adatom, the clean slab and the other references are in this pair's record of two atoms, and each smaller cluster's in its own.", "notes_on_the_results": {"doubts": ["With 4 Sn a learned potential gave a lower structure that came too near its periodic image, such as an endless chain, so a larger cell may hold a lower and longer shape.", "The program questioned the state or energy of the free atom in PBEsol (fractionally_occupied_shell)."]}, "run_times": ["relaxations with a learned potential, and not DFT, 5 runs (88 atoms): 1 to 15 s each on one shared H100.", "search for a cluster's structures on the learned potential PET-MAD-S v1.6.0 (88 atoms): 373 s on 8 vCPUs (Intel Xeon).", "search for a cluster's structures on the learned potential PET-OMat-S v1.0.0 (88 atoms): 229 s on 8 vCPUs (Intel Xeon).", "r²SCAN+rVV10 points of a first look at a cluster, in the DFT code, 7 runs (88 atoms): 10 to 18 s each on one H100.", "r²SCAN+rVV10 points of a first look at a cluster (first steps chosen on PET-MAD-S v1.6.0, corrected to them), in the DFT code, 6 runs (88 atoms): 17 to 28 s each on one H100.", "r²SCAN+rVV10 points of a first look at a cluster (first steps chosen on PET-OMat-S v1.0.0, corrected to them), in the DFT code, 5 runs (88 atoms): 16 to 30 s each on one H100.", "r²SCAN+rVV10 points that relax a cluster (first steps chosen on PET-MAD-S v1.6.0, corrected to them), in the DFT code (88 atoms): 22 s on one H100.", "r²SCAN+rVV10 points that relax a cluster, with the search for lower states, in the DFT code, 3 runs (88 atoms): 27 to 37 s each on one H100.", "RPBE points that relax a cluster, with the search for lower states, in the DFT code, 2 runs (88 atoms): 20 to 28 s each on one H100.", "PBEsol points that relax a cluster, with the search for lower states, in the DFT code, 2 runs (88 atoms): 19 to 21 s each on one H100.", "r²SCAN+rVV10 single points of a cluster lifted off its slab, with the search for lower states, in the DFT code, 2 runs (4 atoms): 15 to 16 s each on one H100."]}